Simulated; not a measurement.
{"series": "added HX (7.2 per nm²), on bare amorphous Al₂O₃", "what_changes": "the halogen X", "about": "These values are gathered from the members' own records, and the series may have further members that aren't given here. A pair of members is compared in the methods that have both. The methods disagree on it if two put it in opposite orders, each by more than any stated margin, and it's otherwise too close to tell if one is within that margin. Signs are counted likewise. A percentage is null where the mean size is within the margin. Agreement between methods doesn't show that they're right.", "quantities": [{"quantity": "the mean energy of HX(g) → HX(surface, split or whole), in eV", "methods_and_checks": ["r²SCAN+rVV10, on the lowest structures that a search on learned potentials and DFT's relaxations found. A mean or a change counts from the starting surface. RPBE, rev-vdW-DF2 and HSE06 are single points on the r²SCAN+rVV10 structures and lattice, and of those only rev-vdW-DF2 has dispersion. The cell keeps the untreated lattice, so a modified layer can be strained. Energies have no zero-point, thermal or spin–orbit terms, and none is a barrier. These values haven't been checked against measurements."], "members": [{"member": "F", "note": "Back bonds broken in the cell: 12. Added atoms that lie beneath a neighbour, other than H on N, O or a halogen: 1. Atoms other than H, N, O, S and halogens that lie over 1.2 Å from the starting places that they best match: 4 Al (up to 3.5 Å; 2 lifted by over 1.5 Å, and at most 3.3). Still whole: 0 of the 8 HF. New bonds among the surface's own atoms: 11 Al–O.", "r²SCAN+rVV10": -1.74, "RPBE": -1.34, "rev-vdW-DF2": -1.6, "HSE06": -1.58}, {"member": "Cl", "note": "Back bonds broken in the cell: 12. Added atoms that lie beneath a neighbour, other than H on N, O or a halogen: 0. Atoms other than H, N, O, S and halogens that lie over 1.2 Å from the starting places that they best match: 4 Al (up to 4.8 Å; 2 lifted by over 1.5 Å, and at most 3.4). Still whole: 0 of the 8 HCl. New bonds among the surface's own atoms: 12 Al–O.", "r²SCAN+rVV10": -1.46, "RPBE": -0.89, "rev-vdW-DF2": -1.3, "HSE06": -1.22}, {"member": "Br", "note": "Back bonds broken in the cell: 12. Added atoms that lie beneath a neighbour, other than H on N, O or a halogen: 0. Atoms other than H, N, O, S and halogens that lie over 1.2 Å from the starting places that they best match: 4 Al (up to 4.8 Å; 2 lifted by over 1.5 Å, and at most 3.4). Still whole: 0 of the 8 HBr. New bonds among the surface's own atoms: 12 Al–O.", "r²SCAN+rVV10": -1.43, "RPBE": -0.8, "rev-vdW-DF2": -1.26, "HSE06": -1.17}], "agreement": {"margin": 0.03, "all methods": {"on_each_member's_sign": {"agree": 3, "disagree": 0}, "on_each_pair's_order": {"agree": 2, "disagree": 0, "too_close_to_tell": 1}}, "RPBE against r²SCAN+rVV10": {"on_each_member's_sign": {"agree": 3, "disagree": 0}, "on_each_pair's_order": {"agree": 2, "disagree": 0, "too_close_to_tell": 1}, "mean_difference": 0.533, "mean_absolute_difference_as_percent_of_the_mean_size": 34.6, "mean_absolute_difference_in_changes_between_members_as_percent_of_their_mean_size": 74.2}, "rev-vdW-DF2 against r²SCAN+rVV10": {"on_each_member's_sign": {"agree": 3, "disagree": 0}, "on_each_pair's_order": {"agree": 2, "disagree": 0, "too_close_to_tell": 1}, "mean_difference": 0.157, "mean_absolute_difference_as_percent_of_the_mean_size": 10.2, "mean_absolute_difference_in_changes_between_members_as_percent_of_their_mean_size": 9.7}, "HSE06 against r²SCAN+rVV10": {"on_each_member's_sign": {"agree": 3, "disagree": 0}, "on_each_pair's_order": {"agree": 2, "disagree": 0, "too_close_to_tell": 1}, "mean_difference": 0.22, "mean_absolute_difference_as_percent_of_the_mean_size": 14.3, "mean_absolute_difference_in_changes_between_members_as_percent_of_their_mean_size": 32.3}}}, {"quantity": "the rise of the vacuum level over the slab's inside, in eV", "methods_and_checks": ["r²SCAN+rVV10, on the lowest structures that a search on learned potentials and DFT's relaxations found. A mean or a change counts from the starting surface. RPBE, rev-vdW-DF2 and HSE06 are single points on the r²SCAN+rVV10 structures and lattice, and of those only rev-vdW-DF2 has dispersion. The cell keeps the untreated lattice, so a modified layer can be strained. Energies have no zero-point, thermal or spin–orbit terms, and none is a barrier. These values haven't been checked against measurements. A rebuilt layer's shift of levels depends on the structure that its search ended in, which all the methods share. In 76 such layers a second search moved it by a mean 22% (0.24 eV) in r²SCAN+rVV10, and by up to 2 eV, with a change of sign. It moved 78 plain overlayers' shifts by a mean 4%, and seven of those by 0.05 to 0.5 eV."], "members": [{"member": "F", "r²SCAN+rVV10": 0.55, "RPBE": 0.6, "rev-vdW-DF2": 0.52, "HSE06": 0.6}, {"member": "Cl", "r²SCAN+rVV10": 0.89, "RPBE": 0.94, "rev-vdW-DF2": 0.82, "HSE06": 0.93}, {"member": "Br", "r²SCAN+rVV10": 0.88, "RPBE": 0.89, "rev-vdW-DF2": 0.77, "HSE06": 0.91}], "agreement": {"margin": 0.03, "all methods": {"on_each_member's_sign": {"agree": 3, "disagree": 0}, "on_each_pair's_order": {"agree": 2, "disagree": 0, "too_close_to_tell": 1}}, "RPBE against r²SCAN+rVV10": {"on_each_member's_sign": {"agree": 3, "disagree": 0}, "on_each_pair's_order": {"agree": 2, "disagree": 0, "too_close_to_tell": 1}, "mean_difference": 0.0367, "mean_absolute_difference_as_percent_of_the_mean_size": 4.7, "mean_absolute_difference_in_changes_between_members_as_percent_of_their_mean_size": 11.8}, "rev-vdW-DF2 against r²SCAN+rVV10": {"on_each_member's_sign": {"agree": 3, "disagree": 0}, "on_each_pair's_order": {"agree": 2, "disagree": 0, "too_close_to_tell": 1}, "mean_difference": -0.07, "mean_absolute_difference_as_percent_of_the_mean_size": 9.1, "mean_absolute_difference_in_changes_between_members_as_percent_of_their_mean_size": 23.5}, "HSE06 against r²SCAN+rVV10": {"on_each_member's_sign": {"agree": 3, "disagree": 0}, "on_each_pair's_order": {"agree": 2, "disagree": 0, "too_close_to_tell": 1}, "mean_difference": 0.04, "mean_absolute_difference_as_percent_of_the_mean_size": 5.2, "mean_absolute_difference_in_changes_between_members_as_percent_of_their_mean_size": 5.9}}}, {"quantity": "the energy to take off AlX₃(g), in eV", "methods_and_checks": ["r²SCAN+rVV10. Each value is one local removal from the lowest structure that a search found, with ligands from within 5 Å. What stays behind was only relaxed, so a value is an upper bound, and can jump by several eV between members with the atom that was within reach and how well its hole heals. All the methods share those structures, so their agreement doesn't make such a jump a trend in etching. None has been checked against a measurement. RPBE, rev-vdW-DF2 and HSE06 are single points on the r²SCAN+rVV10 structures and lattice, and of those only rev-vdW-DF2 has dispersion. The cell keeps the untreated lattice, so a modified layer can be strained. Energies have no zero-point, thermal or spin–orbit terms, and none is a barrier."], "members": [{"member": "F", "note": "Bonds cut: 1 Al–O. It had 3 of its 3 ligands already.", "r²SCAN+rVV10": 3.1, "RPBE": 2.22, "rev-vdW-DF2": 2.83, "HSE06": 2.74}, {"member": "Cl", "note": "Bonds cut: 2 Al–O and 2 Al–Cl. It had 2 of its 3 ligands, and took 1 from other atoms.", "r²SCAN+rVV10": 2.87, "RPBE": 0.95, "rev-vdW-DF2": 2.45, "HSE06": 1.99}, {"member": "Br", "note": "Bonds cut: 2 Al–O and 2 Al–Br. It had 2 of its 3 ligands, and took 1 from other atoms.", "r²SCAN+rVV10": 2.68, "RPBE": 0.45, "rev-vdW-DF2": 2.24, "HSE06": 1.64}], "agreement": {"margin": 0.03, "all methods": {"on_each_member's_sign": {"agree": 3, "disagree": 0}, "on_each_pair's_order": {"agree": 3, "disagree": 0}}, "RPBE against r²SCAN+rVV10": {"on_each_member's_sign": {"agree": 3, "disagree": 0}, "on_each_pair's_order": {"agree": 3, "disagree": 0}, "mean_difference": -1.68, "mean_absolute_difference_as_percent_of_the_mean_size": 58.2, "mean_absolute_difference_in_changes_between_members_as_percent_of_their_mean_size": 321.4}, "rev-vdW-DF2 against r²SCAN+rVV10": {"on_each_member's_sign": {"agree": 3, "disagree": 0}, "on_each_pair's_order": {"agree": 3, "disagree": 0}, "mean_difference": -0.377, "mean_absolute_difference_as_percent_of_the_mean_size": 13.1, "mean_absolute_difference_in_changes_between_members_as_percent_of_their_mean_size": 40.5}, "HSE06 against r²SCAN+rVV10": {"on_each_member's_sign": {"agree": 3, "disagree": 0}, "on_each_pair's_order": {"agree": 3, "disagree": 0}, "mean_difference": -0.76, "mean_absolute_difference_as_percent_of_the_mean_size": 26.4, "mean_absolute_difference_in_changes_between_members_as_percent_of_their_mean_size": 161.9}}}, {"quantity": "the energy to take off H₂O(g), in eV", "methods_and_checks": ["r²SCAN+rVV10. Each value is one local removal from the lowest structure that a search found, with ligands from within 5 Å. What stays behind was only relaxed, so a value is an upper bound, and can jump by several eV between members with the atom that was within reach and how well its hole heals. All the methods share those structures, so their agreement doesn't make such a jump a trend in etching. None has been checked against a measurement. RPBE, rev-vdW-DF2 and HSE06 are single points on the r²SCAN+rVV10 structures and lattice, and of those only rev-vdW-DF2 has dispersion. The cell keeps the untreated lattice, so a modified layer can be strained. Energies have no zero-point, thermal or spin–orbit terms, and none is a barrier."], "members": [{"member": "F", "note": "Bonds cut: 2 Al–O and 1 O–H. It had 1 of its 2 ligands, and took 1 from other atoms.", "r²SCAN+rVV10": 1.3, "RPBE": 0.86, "rev-vdW-DF2": 1.26, "HSE06": 1.1}, {"member": "Cl", "note": "Bonds cut: 3 Al–O and 2 O–H. It had none of its 2 ligands, and took 2 from other atoms.", "r²SCAN+rVV10": 1.76, "RPBE": 1.3, "rev-vdW-DF2": 1.52, "HSE06": 1.65}, {"member": "Br", "note": "Bonds cut: 2 Al–O and 1 O–H. It had 1 of its 2 ligands, and took 1 from other atoms.", "r²SCAN+rVV10": 2.2, "RPBE": 1.09, "rev-vdW-DF2": 1.92, "HSE06": 1.76}], "agreement": {"margin": 0.03, "all methods": {"on_each_member's_sign": {"agree": 3, "disagree": 0}, "on_each_pair's_order": {"agree": 2, "disagree": 1}}, "RPBE against r²SCAN+rVV10": {"on_each_member's_sign": {"agree": 3, "disagree": 0}, "on_each_pair's_order": {"agree": 2, "disagree": 1}, "mean_difference": -0.67, "mean_absolute_difference_as_percent_of_the_mean_size": 38.2, "mean_absolute_difference_in_changes_between_members_as_percent_of_their_mean_size": 74.4}, "rev-vdW-DF2 against r²SCAN+rVV10": {"on_each_member's_sign": {"agree": 3, "disagree": 0}, "on_each_pair's_order": {"agree": 3, "disagree": 0}, "mean_difference": -0.187, "mean_absolute_difference_as_percent_of_the_mean_size": 10.6, "mean_absolute_difference_in_changes_between_members_as_percent_of_their_mean_size": 26.7}, "HSE06 against r²SCAN+rVV10": {"on_each_member's_sign": {"agree": 3, "disagree": 0}, "on_each_pair's_order": {"agree": 3, "disagree": 0}, "mean_difference": -0.25, "mean_absolute_difference_as_percent_of_the_mean_size": 14.3, "mean_absolute_difference_in_changes_between_members_as_percent_of_their_mean_size": 36.7}}}]}